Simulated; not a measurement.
{"formula": "La3Zn2Sb3O14", "space_group": "R-3m", "property": "phonon spectrum", "method": {"name": "harmonic phonons by finite displacements in r²SCAN", "program": "Our DFT code for the forces and phonopy 4.13 for the interpolation, with our own scripts for the force constants and sums", "known_error": "In our tests of r²SCAN, 11 of 136 crystals with a measured structure had an imaginary mode, and in 7 crystals whose lowest mode was at 20i to 73i cm⁻¹, VASP's lay within 9 cm⁻¹ of it."}, "notes": ["The force constants are from frozen waves at 4 distinct wavevectors, on a superlattice that is at least 14 Å across.", "The LO–TO splitting is from Born charges and ε∞ found by perturbation theory in our DFT code with r²SCAN.", "The zone's boundary is listed only where a wave doubles the cell.", "The dispersion's lines are in the reciprocal axes of the conventional cell, and run from Γ up to the wave that doubles the primitive cell. A point with * is interpolated, which is least sure for the lowest branches, and can make a real mode imaginary. At ζ = 0 the longitudinal modes have their shift for that direction.", "A negative frequency is an imaginary one.", "Wavevectors q are in the reciprocal axes of the conventional cell.", "The values leave out spin–orbit coupling.", "The remaining notes are on the crystal's structure and ground state.", "The gap in r²SCAN is typically 20 to 30% too narrow, by our tests."], "caution": "Some of these results are doubtful; see the notes after them.", "structure": {"cell": {"a": 7.55, "c": 17.551}, "sites": [["La", "9d", 0.5, 0, 0.5], ["Zn", "3a", 0, 0, 0], ["Zn", "3b", 0, 0, 0.5], ["Sb", "9e", 0.5, 0, 0], ["O", "6c", 0, 0, 0.1073], ["O", "18h", 0.1296, 0.8704, 0.6871], ["O", "18h", 0.1442, 0.8558, 0.4428]], "relaxed_in": "r²SCAN", "starting_structure": "a guess, made by putting other elements into another crystal's structure, and relaxing or resizing it with learned potentials"}, "values": {"has_imaginary_modes": true, "most_imaginary_frequency_cm-1": -75, "most_imaginary_at": "Γ", "highest_frequency_cm-1": 761, "optical_frequencies_at_gamma_cm-1": [-75, -75, 75, 96, 96, 112, 113, 113, 128, 128, 152, 154, 154, 157, 183, 190, 190, 192, 192, 232, 232, 259, 268, 271, 279, 279, 294, 294, 302, 302, 303, 308, 309, 326, 326, 328, 328, 365, 365, 369, 369, 385, 397, 418, 418, 459, 482, 482, 498, 538, 545, 557, 557, 572, 625, 633, 633, 683, 683, 683, 702, 748, 748], "frequencies_at_zone_boundary_cm-1": {"q = (1/2, 0, 1/2)": [-70, -34, 75, 76, 79, 83, 112, 117, 119, 132, 136, 139, 146, 147, 154, 162, 163, 164, 165, 194, 200, 206, 221, 234, 237, 241, 258, 260, 266, 277, 293, 299, 301, 309, 319, 321, 327, 344, 351, 351, 370, 372, 375, 386, 394, 395, 406, 453, 475, 483, 489, 502, 538, 548, 559, 580, 603, 617, 623, 663, 669, 679, 686, 729, 754, 755], "q = (0, 0, 3/2)": [-64, -64, 81, 81, 89, 89, 89, 122, 122, 125, 130, 130, 145, 171, 176, 176, 176, 177, 177, 197, 197, 201, 201, 207, 224, 229, 260, 260, 279, 295, 300, 300, 307, 307, 311, 316, 322, 322, 326, 326, 353, 353, 379, 379, 391, 421, 421, 459, 465, 487, 492, 492, 523, 571, 588, 600, 600, 617, 617, 665, 665, 666, 683, 748, 751, 751], "q = (0, 1/2, 1)": [-59, -47, 83, 85, 91, 106, 110, 111, 118, 128, 138, 141, 145, 153, 158, 162, 170, 172, 176, 196, 201, 209, 211, 221, 240, 241, 243, 247, 256, 277, 291, 300, 304, 310, 316, 329, 329, 336, 344, 344, 347, 374, 386, 388, 392, 398, 408, 453, 478, 479, 481, 498, 535, 562, 575, 590, 594, 604, 626, 643, 671, 683, 710, 722, 750, 758]}, "dispersion_cm-1": {"(ζ, 0, 0)": {"ζ = 0": [-75, -60, 0, 0, 0, 75, 96, 96, 112, 113, 115, 128, 134, 152, 154, 154, 157, 183, 190, 192, 192, 195, 232, 232, 259, 268, 271, 279, 280, 294, 302, 302, 303, 308, 309, 326, 326, 328, 328, 365, 365, 368, 369, 385, 397, 406, 418, 459, 482, 482, 494, 498, 538, 545, 557, 557, 572, 625, 633, 671, 683, 683, 702, 716, 748, 748], "ζ = 3/4*": [-67, -48, 71, 82, 86, 105, 107, 119, 120, 124, 128, 131, 135, 140, 161, 164, 173, 176, 181, 195, 196, 202, 214, 227, 231, 239, 262, 265, 268, 280, 293, 300, 305, 308, 316, 320, 321, 334, 346, 347, 352, 354, 375, 379, 394, 413, 416, 449, 479, 484, 486, 494, 530, 567, 577, 584, 594, 613, 630, 643, 670, 679, 709, 727, 753, 753], "ζ = 3/2": [-59, -47, 83, 85, 91, 106, 110, 111, 118, 128, 138, 141, 145, 153, 158, 162, 170, 172, 176, 196, 201, 209, 211, 221, 240, 241, 243, 247, 256, 277, 291, 300, 304, 310, 316, 329, 329, 336, 344, 344, 347, 374, 386, 388, 392, 398, 408, 453, 478, 479, 481, 498, 535, 562, 575, 590, 594, 604, 626, 643, 671, 683, 710, 722, 750, 758]}, "(ζ, ζ, 0)": {"ζ = 0": [-75, -60, 0, 0, 0, 75, 96, 96, 112, 113, 115, 128, 134, 152, 154, 154, 157, 183, 190, 192, 192, 195, 232, 232, 259, 268, 271, 279, 280, 294, 302, 302, 303, 308, 309, 326, 326, 328, 328, 365, 365, 368, 369, 385, 397, 406, 418, 459, 482, 482, 494, 498, 538, 545, 557, 557, 572, 625, 633, 671, 683, 683, 702, 716, 748, 748], "ζ = 1/3*": [-59, -49, 81, 93, 96, 106, 106, 111, 116, 126, 129, 136, 143, 151, 157, 162, 169, 171, 181, 189, 191, 213, 225, 225, 230, 238, 239, 265, 271, 276, 285, 291, 310, 311, 320, 322, 332, 332, 341, 345, 365, 383, 385, 388, 388, 394, 407, 454, 477, 482, 482, 499, 537, 559, 568, 573, 601, 627, 640, 642, 647, 682, 699, 738, 742, 761], "ζ = 1/2": [-59, -47, 83, 85, 91, 106, 110, 111, 118, 128, 138, 141, 145, 153, 158, 162, 170, 172, 176, 196, 201, 209, 211, 221, 240, 241, 243, 247, 256, 277, 291, 300, 304, 310, 316, 329, 329, 336, 344, 344, 347, 374, 386, 388, 392, 398, 408, 453, 478, 479, 481, 498, 535, 562, 575, 590, 594, 604, 626, 643, 671, 683, 710, 722, 750, 758]}, "(0, 0, ζ)": {"ζ = 0": [-75, -75, 0, 0, 0, 75, 96, 96, 112, 113, 113, 128, 128, 152, 154, 154, 157, 190, 190, 192, 192, 224, 232, 232, 259, 268, 279, 279, 286, 294, 294, 302, 302, 303, 308, 309, 326, 326, 328, 328, 365, 365, 369, 369, 385, 418, 418, 435, 480, 482, 482, 498, 538, 557, 557, 560, 572, 633, 633, 683, 683, 683, 702, 721, 748, 748], "ζ = 3/4*": [-69, -69, 47, 47, 80, 96, 101, 101, 116, 116, 120, 128, 128, 152, 160, 160, 170, 185, 185, 192, 192, 217, 225, 225, 245, 249, 269, 269, 283, 297, 297, 298, 311, 311, 311, 313, 315, 315, 329, 329, 356, 356, 376, 376, 388, 418, 418, 442, 482, 489, 489, 489, 528, 572, 573, 573, 576, 629, 629, 674, 674, 680, 683, 739, 749, 749], "ζ = 3/2": [-64, -64, 81, 81, 89, 89, 89, 122, 122, 125, 130, 130, 145, 171, 176, 176, 176, 177, 177, 197, 197, 201, 201, 207, 224, 229, 260, 260, 279, 295, 300, 300, 307, 307, 311, 316, 322, 322, 326, 326, 353, 353, 379, 379, 391, 421, 421, 459, 465, 487, 492, 492, 523, 571, 588, 600, 600, 617, 617, 665, 665, 666, 683, 748, 751, 751]}}, "density_of_states": {"bin_width_cm-1": 40, "percent_of_modes": [0, 2, 9, 10, 8, 7, 6, 9, 8, 7, 3, 3, 4, 3, 5, 3, 4, 2, 4, 0], "percent_imaginary": 3.0}, "mean_frequency_cm-1": null, "zero_point_energy_meV_per_atom": null, "vibrational_entropy_J_per_K_mol_atoms": null, "isochoric_heat_capacity_J_per_K_mol_atoms": null}, "ground_state": {"method": "r²SCAN", "program": "our DFT code", "energy_above_hull_meV_per_atom": 0, "magnetic_order": "none"}, "notes_on_the_results": {"notes": ["There are imaginary modes at 4 of the 4 wavevectors that were calculated. The lowest calculated mode is 75i cm⁻¹ at Γ. It has 79% of its kinetic energy on Zn and 10% on O, and moves the atoms mostly perpendicular to c. Zn moves furthest. So the crystal would distort at 0 K, unless zero-point motion prevents it. Heat can make such a structure stable, which harmonic phonons can't show.", "The optical frequencies at Γ are without the shift of the longitudinal modes, which takes none above the highest.", "The sums over the modes don't count as values, since they need every mode to be real. With every imaginary mode, which is 3.0% of all, taken as a real one of the same size, the sums over the zone give a mean frequency of 336 cm⁻¹, a zero-point energy of 62.5 meV per atom, and at 298 K an entropy of 21.1 and a heat capacity of 19.6 J/(K·mol of atoms). The lowest gap in the spectrum runs from 421 to 435 cm⁻¹."]}, "run_times": {"this_property": ["Our DFT code, r²SCAN single point (22 atoms, 4×4×4 k-mesh): 19 s on 4 vCPUs (AMD EPYC).", "Our DFT code, r²SCAN single point, 70 runs: from 8 s (22 atoms, 4×4×4 k-mesh) to 39 s (44 atoms, 32 k-points) on 16 vCPUs (AMD EPYC), summing to 23 min.", "Our DFT code, r²SCAN DFPT permittivity and Born charges with their ground state (22 atoms, 4×4×4 k-mesh, further k-points of its own for the field's response): 18 s on 16 vCPUs (AMD EPYC).", "phonopy, phonon spectrum and thermal properties from given force constants (22 atoms): 3 s on 4 vCPUs (AMD EPYC).", "phonopy, phonon density of states from given force constants (22 atoms): 2 s on 4 vCPUs (AMD EPYC).", "phonopy, phonon dispersion from given force constants (22 atoms): 2 s on 4 vCPUs (AMD EPYC).", "Together these used 6.3 vCPU-hours."]}}